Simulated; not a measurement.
{"formula": "Cu2CrSe4", "space_group": "I-42m", "property": "infrared spectrum", "method": {"name": "r²SCAN+rVV10, from the harmonic vibrations at Γ and the Born charges, with the response to a field in r²SCAN", "program": "dft", "known_error": "In our tests of r²SCAN on 200 measured infrared and Raman lines of 41 crystals, half of the frequencies were within 1.6% and nine in ten within 7%, soft ones worst, but no intensity was compared with a measurement."}, "notes": ["By symmetry, the optical modes are 2A1 + B1, seen in Raman spectra alone; 3B2 + 5E, seen in both Raman and infrared spectra; and 2A2, seen in neither.", "Only a few kinds of bond are examined in naming a mode's motion, so it may also stretch others.", "The lines are at their harmonic, transverse frequencies. Stability away from Γ wasn't calculated. Intensities are areas, averaged over directions and for a mole of the formula as it's written. A relative one has the largest as 100, and is null where symmetry forbids the line. Brackets give the direction of the field that is absorbed. Only the main shares of the kinetic energy are given.", "The remaining notes are on the crystal's structure and ground state.", "r²SCAN+rVV10 puts Cu's and Ag's filled d levels too high, so such a compound's gap is typically 0.6 to 1.1 eV too narrow, and can close."], "caution": "Some of these results are doubtful; see the notes after them.", "structure": {"cell": {"a": 5.379, "c": 10.548}, "sites": [["Cu", "4c", 0, 0.5, 0], ["Cr", "2a", 0, 0, 0], ["Se", "8i", 0.2344, 0.2344, 0.132]], "relaxed_in": "r²SCAN+rVV10", "starting_structure": "a guess, made by putting other elements into another crystal's structure, and relaxing or resizing it with learned potentials"}, "values": {"infrared_active_lines": 8, "strongest_line_cm-1": null}, "ground_state": {"method": "r²SCAN+rVV10", "program": "dft", "energy_above_hull_meV_per_atom": 144, "magnetic_order": "none"}, "notes_on_the_results": {"notes": ["In r²SCAN+rVV10 the gap is only 0.22 eV, under the 0.3 eV that we ask of an infrared spectrum. So the spectrum's numbers are only as calculated, and none but the number of lines counts as a value.", "The Born charges, as means over directions and each element's atoms, are 0.08 for Cu, 1.49 for Cr and −0.41 for Se. A line's dipole needn't follow from the mean Born charges, since their principal values run from −1.97 to 0.46 for Se."]}, "run_times": {"this_property": ["r²SCAN+rVV10 finite-difference Γ-point phonons with their ground state (7 atoms, 245 k-points): 87 s on 16 vCPUs (Intel Xeon).", "r²SCAN DFPT permittivity and Born charges with their ground state (7 atoms, 245 k-points, further k-points of its own for the field's response): 36 s on 16 vCPUs (AMD EPYC).", "Together these used 33 vCPU-minutes."]}}